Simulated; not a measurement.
{"reaction": "H2O + cyclo[OSiH2OSiH2OSiH2] → HOSiH2OSiH2OSiH2OH", "site": "cyclo[OSiH2OSiH2OSiH2] stands for a siloxane ring of three Si. The surface is silica.", "what": "Exchange, which opens the ring. It breaks H–O and Si–O, and makes H–O and Si–O.", "about": "In area-selective deposition, unwanted growth often starts at a few sites or flaws of the surface that should stay bare. This is one first reaction at such a site, of a precursor, a fragment of one, an inhibitor, a co-reactant or a by-product. The second reactant is a small molecule that stands for one site of a surface, and its other groups only cap the bonds that would go on into the solid. It's free in the gas, so it lacks the solid's stiffness, crowding and neighbouring sites, and a cap that bends round and binds can set a value or a trend. Each molecule is taken as a monomer, though some dimerise, as many of Al's do. The entropies and rates are those of two free molecules, so they don't give a chance of sticking to a surface. The reaction was listed by rule, so the same pair may react faster in another way, and its molecules may never have been made. A complex may be held by a cap, and needn't be the lowest. Formulas show which atoms were joined at the start, and no multiple bonds.", "method": {"program": "PySCF 2.15.1, in Gaussian basis sets with density fitting. Elements beyond Kr have scalar-relativistic core potentials, and lighter ones no relativity.", "search": "The learned potential OrbMol-v2 searched each molecule's shapes, conformers and spins. It sought the path from random guesses with the bonds half made, and by drawing the free molecules together, and followed each saddle down on both sides. Isomers of one complex are taken to interconvert freely.", "structures": "The lowest few forms of each molecule and the lowest path's saddles were relaxed in ωB97X-D3(BJ), in def2-TZVP with def2-SVP on C and H. So were that path's intermediates, and the reactants' complex and the deepest one where the potential binds them by over 34 kJ/mol, in one whole spin. That functional also gave the harmonic vibrations (by finite differences), the dipoles, the Mayer bond orders and the Hirshfeld charges, whose free atoms are spherical, spin-restricted Hartree–Fock ones.", "energies": "Single points on those structures in def2-TZVPD, with no counterpoise correction. ωB97M-V is the main method, and each molecule has the spin that is lowest in it. Open shells are unrestricted, and so is a singlet saddle, pair's complex or molecule with a partly filled d shell, where ωB97X-D3(BJ) finds that lower. Those states were tested for stability only in that functional, from which the others start. The d⁰ molecules of Cr, Ru and Os were tested too, unless a doubt says otherwise, but are taken as open shells only where all four functionals prefer that by 8 kJ/mol or more, since exact exchange favours it. Other singlet molecules are restricted and untested. r²SCAN has no exact exchange, and usually puts barriers too low. Spin–orbit coupling is left out, but for the levels of free O, OH and halogen atoms, which are from separate first-order PBE0 runs in our DFT code.", "CCSD(T)": "On restricted Hartree–Fock orbitals with a frozen core, in def2-TZVPP, plus MP2's change on going to def2-QZVPP. It isn't extrapolated to a complete basis. Transition metals' outer s and p shells, and the d shells of Ga to Br and In to I, are correlated in these valence bases with no counterpoise correction, which overbinds their saddles and complexes (by up to 26 kJ/mol, or 39%, in a few tests in MP2).", "thermal_terms": "Ideal gases at 1 bar, of rigid rotors with unscaled harmonic vibrations, each in one conformer. The entropy of modes under about 100 cm⁻¹ is damped by Grimme's formula. All the methods share these terms.", "rates": "Transition-state theory from the free reactants over each saddle, with Eckart's tunnelling. That is in series with their meeting, as hard spheres 5 Å across, and with the products' parting, by detailed balance with such a meeting (or for a single product, with its falling apart at kT/h). They're forward rates, in the limit of high pressure, with any complex in a steady state. An error of 10 kJ/mol changes one eightfold at 300 °C. The shared entropies' error can be tenfold too, and isn't in the spread."}, "known_errors": ["Against measurements on small molecules, ωB97M-V missed three of our five marks. Its reaction enthalpies are off by 7 kJ/mol on average (8%) in 27 cases with no transition metal, which passed, and by 20 (24%) in 14 with one, which missed. Its 16 rates of abstraction are off threefold on average, which passed. Its 12 other rates are off twentyfold, and their changes between like cases by 106%, which missed. The worst are its only two of transition metals: Ti(NMe2)4 with NH3 is ten million times too slow, for no known reason, and Fe(CO)4 with H2, which changes spin, 20,000 times too fast. Its 20 activation energies are off by 7 kJ/mol (42%), which missed. In that order CCSD(T), which lacks that Ti case, is off by 6%, 16%, elevenfold, eightfold and 21%. Four more cases have no calculated rate. Nearly all the rates are of silanes and germanes, and none is of Mo, W, Ru, Rh or Ir, nor of an exchange between centres, a silylation, an addition to an oxo or a transfer of O.", "In 47 random cases with a rate, most of them small, a separate search from other random starts gave one over ten times higher in 1 (2%), by 300,000 times, and over ten times lower in 2.", "DFT refines only the potential's lowest saddle for a stage, unless that fails. ", "No site's model was checked against a measurement on a surface. So a small difference between two sites may be chance."], "molecules": {"H2O": {"spin": "singlet", "reacting_bonds": ["H–O 0.96 Å, order 1.00"], "dipole_D": 2.05, "symmetry_number": 2}, "cyclo[OSiH2OSiH2OSiH2]": {"spin": "singlet", "reacting_bonds": ["Si–O 1.64 Å, order 1.11"], "charges_e": ["Si +0.51"], "dipole_D": 0.0, "symmetry_number": 6}, "HOSiH2OSiH2OSiH2OH": {"spin": "singlet", "reacting_bonds": ["H–O 0.97 Å, order 0.91", "Si–O 1.66 Å, order 1.13"], "charges_e": ["Si +0.48"], "dipole_D": 2.41, "symmetry_number": 1}}, "the_parted_bond_in_the_product": "H–O 1.94 Å, order 0.04", "reaction_enthalpy_at_298_K_kJ_mol": {"ωB97M-V": -20.7, "PW6B95-D3(BJ)": -16.8, "PBE0-D3(BJ)": -22.1, "r²SCAN-D4": -24.0, "CCSD(T)": -18.4, "range": "7.2 kJ/mol, 35% of their mean size", "signs": "agree"}, "of_which_zero_point_kJ_mol": 7.9, "reaction_entropy_at_298_K_J_mol_K": -110.6, "ωB97M-V_reaction_free_energy_at_1_bar_kJ_mol": {"100 °C": 21.0, "200 °C": 32.6, "300 °C": 44.1, "400 °C": 55.4}, "paths": [{"whole_spin": "singlet", "tries": 128, "path": "The lowest found. A lower one may exist.", "stages": [{"saddle_between": "the reactants' complex and the product, by descents on the potential, whose saddle is like this one", "imaginary_mode_cm-1": "671i", "enthalpy_over_the_free_reactants_at_298_K_kJ_mol": {"ωB97M-V": 101.9, "PW6B95-D3(BJ)": 102.8, "PBE0-D3(BJ)": 96.8, "r²SCAN-D4": 94.7, "CCSD(T)": 110.8, "range": "16.1 kJ/mol, 16% of their mean size", "signs": "agree"}, "of_which_zero_point_kJ_mol": 1.1, "entropy_at_298_K_J_mol_K": -136.3, "parting": ["H–O 1.38 Å, order 0.33", "Si–O 1.87 Å, order 0.66"], "forming": ["H–O 1.08 Å, order 0.61", "Si–O 1.86 Å, order 0.79"], "charge_on_the_first_reactants_atoms_e": 0.02, "structure_Å": "O 0.00 0.00 0.00; H 0.70 0.28 -1.15; H -0.43 -0.85 0.13; O 4.14 1.58 -1.47; Si 2.81 1.19 -2.32; H 3.12 0.23 -3.41; H 2.13 2.39 -2.84; O 1.77 0.43 -1.25; Si 1.76 0.07 0.58; H 1.63 -1.27 1.21; H 1.53 1.32 1.34; O 3.46 0.05 0.58; Si 4.59 1.08 0.04; H 5.90 0.39 -0.07; H 4.70 2.29 0.89"}]}], "rates": {"°C": [100, 200, 300, 400], "log10_rate_constant_cm3_per_molecule_and_s": {"ωB97M-V": [-27.7, -24.5, -22.4, -20.9], "PW6B95-D3(BJ)": [-27.8, -24.6, -22.5, -21.0], "PBE0-D3(BJ)": [-26.9, -23.9, -22.0, -20.5], "r²SCAN-D4": [-26.7, -23.7, -21.8, -20.4], "CCSD(T)": [-28.9, -25.5, -23.2, -21.6], "range": [2.2, 1.8, 1.4, 1.2]}, "ωB97M-V_log10_chance_per_collision": [-18.4, -15.3, -13.3, -11.8], "ωB97M-V_limited_at_300_°C_by": "a saddle", "ωB97M-V_tunnelling_factor_at_the_highest_saddle": [1.3, 1.2, 1.1, 1.1]}, "run_times": ["search over shapes, conformers and spins, with the learned potential OrbMol-v2, 3 runs (3 to 15 atoms): 13 to 106 s each on 4 vCPUs (AMD EPYC, Intel Xeon).", "ωB97X-D3(BJ) relaxations and vibrations, and single points in four functionals, in PySCF (3 atoms): 18 s on 4 vCPUs (AMD EPYC).", "ωB97X-D3(BJ) relaxations and vibrations, and single points in four functionals, in PySCF, 2 runs (12 to 15 atoms): 376 to 906 s each on 8 vCPUs (AMD EPYC).", "search for a reaction's path, with the learned potential OrbMol-v2, 2 runs (15 atoms): 334 to 400 s each on 16 vCPUs (AMD EPYC).", "ωB97X-D3(BJ) saddle search and vibrations, and single points in four functionals, in PySCF (15 atoms): 720 s on 8 vCPUs (AMD EPYC).", "CCSD(T) in a triple-zeta basis, and MP2 in that and a quadruple-zeta one, in PySCF, 3 runs (12 to 15 atoms): 672 to 2,985 s each on 16 vCPUs (AMD EPYC).", "CCSD(T) in a triple-zeta basis, and MP2 in that and a quadruple-zeta one, in PySCF (3 atoms): 5 s on 4 vCPUs (AMD EPYC)."]}